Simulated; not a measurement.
{"material": "R-3m CsICl₂(01-12) on P4/nmm SnO(001)", "family": "junctions of semiconductors and insulators", "design": {"substrate": "SnO", "film": "CsICl2", "fit": 1}, "method": "One abrupt interface between two stoichiometric slabs in vacuum, at 0 K, with the film strained to the substrate. Indices are on the axes of each space group's standard setting. Each crystal was relaxed beforehand in r²SCAN+rVV10 in VASP. The learned potential PET-MAD ranked its faces and endings, and with D3 chose the arrangement, and but for magnetic metals and some other magnets set the film's thinning and inner displacements and each slab's far face, which DFT holds as they are. r²SCAN+rVV10 in our DFT code (PAW, 480 eV, dipole correction) relaxed up to 6 Å on each side of the interface, and the same atoms of each slab alone, for up to three pairs of endings. The values are those of the pair with the highest work of separation less the cost of its two cuts, which is the potential's less what the bare slabs gain in DFT. Band edges are those of the unstrained bulk crystals in HSE06, plus any spin–orbit shift from r²SCAN in VASP, lined up by the atoms' potentials in each slab's middle, and followed to the interface along any field there.", "check_against_measurements": {"summary": "The valence offsets were compared with published measurements on 103 pairs, whatever face was measured, and the conduction offsets on 40, many of them derived from measured gaps. They were 0.91 and 0.93 eV off (root mean square). Half of the valence offsets were within 0.38 eV, but 19 missed by over 1 eV, and the worst by 3.9 eV. Sorted afterwards, those with a face that is said to be made neutral by a partly filled plane, or with a warning of a field, did no better than predicting no change, and those with a gap of over 6 eV were about 1.2 eV off. The work and the dipole are unchecked. About a fifth of the library was added after this comparison: most of its magnets, ordered alloys and semimetals, every crystal of over 24 atoms, and those with Pr, Nd or a noble gas.", "properties": {"valence offset": {"bar": "missed, with a mean error in a change of 0.92 eV, against a bar of 0.35 and 1.76 for predicting no change", "least_change_taken_as_resolved": "0.95 eV"}, "conduction offset": {"bar": "missed, with a mean error in a change of 0.70 eV, against a bar of 0.35 and 1.42 for predicting no change", "least_change_taken_as_resolved": "0.95 eV"}}}, "warnings": ["Nothing tests how far the two crystals would react in time, or whether this interface could be grown. Other faces, endings or oxygen contents can give very different values."], "caution": "Some of these results are doubtful; see the notes after them.", "substrate": {"formula": "SnO", "space_group": "P4/nmm", "lattice_lengths_A": [3.797, 3.797, 4.771], "face": "(001)", "cells_in_the_ending": 1, "outer_planes_before_relaxing": "Sn, O₂ at 1.2 Å, Sn at 2.3 Å", "on_the_relaxed_bare_face": "each element's outermost atom lies at a depth of 0.0 Å for Sn and 1.2 Å for O", "hse06_gap_eV": 0.24, "r2scan_rvv10_gap_without_spin_orbit_coupling_eV": -0.01, "spin_orbit_coupling_included": true, "bare_ionisation_energy_eV": 4.37, "bare_electron_affinity_eV": 4.13}, "film": {"formula": "CsICl2", "space_group": "R-3m", "lattice_lengths_A": [6.236, 6.236, 12.248], "face": "(01-12)", "cells_in_the_ending": 1, "outer_planes_before_relaxing": "Cl, CsI at 1.7 Å", "on_the_relaxed_bare_face": "each element's outermost atom lies at a depth of 0.0 Å for Cl, 1.7 Å for I and 1.9 Å for Cs", "note": "The lattice lengths are the unstrained crystal's, and the bare levels the strained film's.", "hse06_gap_eV": 3.21, "r2scan_rvv10_gap_without_spin_orbit_coupling_eV": 2.47, "spin_orbit_coupling_included": true, "bare_ionisation_energy_eV": 6.83, "bare_electron_affinity_eV": 3.62}, "fit": "3 cells of CsICl₂(01-12) on 7 of SnO(001), with [20-2-1] along [120], in 100.9 Å² and 200 atoms; the film is strained by +4.1% and −4.8% in the plane and +1.2% along its normal", "values": {"valence_offset_eV": -2.51, "conduction_offset_eV": 0.45, "work_of_separation_J_per_m2": 0.17, "shortest_distance_across_A": 3.22, "interface_dipole_eV": -0.05, "alignment": "straddling (type I), with the lower conduction edge in SnO and the higher valence edge in SnO"}, "standard_errors": {}, "definitions": {"valence_offset_eV": "The film's valence edge less the substrate's.", "conduction_offset_eV": "The film's conduction edge less the substrate's.", "work_of_separation_J_per_m2": "The energy to part the interface into two relaxed slabs, with the film still strained.", "shortest_distance_across_A": "The shortest distance between an atom of the substrate and one of the film.", "interface_dipole_eV": "How far joining raises the film's levels against the substrate's, from where a common vacuum level puts them."}, "search": ["the learned potential PET-MAD, with D3's dispersion, relaxed 32 placings, and has a work of separation of 0.18 J/m² for this one", "SnO ends, before relaxing and in one cell of its face, in Sn, O₂ at 1.2 Å, Sn at 2.3 Å", "CsICl₂ ends, before relaxing and in one cell of its face, in Cl, CsI at 1.7 Å"], "other_endings": [], "bonding": "shortest distance across 3.22 Å (Cl–Sn, the film's atom first); contacts within 1.17 times their covalent radii and 0.7 Å of both atoms' shortest: none", "structure": {"cell_A": [[3.797, 7.594, 0.0], [-11.392, 3.797, 0.0], [0.0, 0.0, 57.6]], "symbols": "Sn O O Sn Sn O O Sn Sn O O Sn Sn O O Sn Sn O O Sn Sn O O Sn Sn O O Sn Sn O O Sn Sn O O Sn Sn O O Sn Sn O O Sn Sn O O Sn Sn O O Sn Sn O O Sn Sn O O Sn Sn O O Sn Sn O O Sn Sn O O Sn Sn O O Sn Sn O O Sn Sn O O Sn Sn O O Sn Sn O O Sn Sn O O Sn Sn O O Sn Sn O O Sn Sn O O Sn Sn O O Sn Sn O O Sn Sn O O Sn Sn O O Sn Sn O O Sn Sn O O Sn Sn O O Sn Sn O O Sn Cl Cs I Cl Cl Cs I Cl Cl Cs I Cl Cl Cs I Cl Cl Cs I Cl Cl Cs I Cl Cl Cs I Cl Cl Cs I Cl Cl Cs I Cl Cl Cs I Cl Cl Cs I Cl Cl Cs I Cl Cl Cs I Cl Cl Cs I Cl Cl Cs I Cl", "substrate_atoms": 140, "positions_from_the_learned_potential_A": [[-7.6, 5.7, 6.7], [-7.6, 3.8, 7.87], [-5.7, 5.7, 7.87], [-5.7, 3.8, 9.02], [-7.59, 5.7, 11.61], [-7.59, 3.8, 12.76], [-5.7, 5.7, 12.76], [-5.7, 3.8, 13.91], [-7.59, 5.7, 16.38], [-7.59, 3.8, 17.53], [-5.7, 5.7, 17.53], [-5.7, 3.8, 18.68], [-7.59, 5.7, 21.15], [-7.59, 3.8, 22.3], [-5.7, 5.7, 22.3], [-5.7, 3.8, 23.46], [-7.61, 5.74, 26.0], [-7.59, 3.84, 27.1], [-5.69, 5.7, 27.02], [-5.73, 3.87, 28.3], [-7.6, 9.5, 6.7], [-7.6, 7.6, 7.87], [-5.7, 9.5, 7.87], [-5.7, 7.6, 9.02], [-7.59, 9.49, 11.61], [-7.59, 7.59, 12.76], [-5.7, 9.49, 12.76], [-5.7, 7.59, 13.91], [-7.59, 9.49, 16.38], [-7.59, 7.59, 17.53], [-5.7, 9.49, 17.53], [-5.7, 7.59, 18.68], [-7.59, 9.49, 21.15], [-7.59, 7.59, 22.3], [-5.7, 9.49, 22.3], [-5.7, 7.59, 23.46], [-7.56, 9.54, 26.17], [-7.54, 7.61, 27.21], [-5.63, 9.5, 27.29], [-5.62, 7.51, 28.33], [-3.8, 5.7, 6.7], [-3.8, 3.8, 7.87], [-1.9, 5.7, 7.87], [-1.9, 3.8, 9.02], [-3.8, 5.7, 11.61], [-3.8, 3.8, 12.76], [-1.9, 5.7, 12.76], [-1.9, 3.8, 13.91], [-3.8, 5.7, 16.38], [-3.8, 3.8, 17.53], [-1.9, 5.7, 17.53], [-1.9, 3.8, 18.68], [-3.8, 5.7, 21.15], [-3.8, 3.8, 22.3], [-1.9, 5.7, 22.3], [-1.9, 3.8, 23.46], [-3.79, 5.66, 25.95], [-3.85, 3.79, 27.15], [-1.93, 5.64, 27.11], [-1.98, 3.83, 28.41], [-3.8, 9.5, 6.7], [-3.8, 7.6, 7.87], [-5.7, 1.9, 7.87], [-1.9, 7.6, 9.02], [-3.8, 9.49, 11.61], [-3.8, 7.59, 12.76], [-5.7, 1.9, 12.76], [-1.9, 7.59, 13.91], [-3.8, 9.49, 16.38], [-3.8, 7.59, 17.53], [-5.7, 1.9, 17.53], [-1.9, 7.59, 18.68], [-3.8, 9.49, 21.15], [-3.8, 7.59, 22.3], [-5.7, 1.9, 22.3], [-1.9, 7.59, 23.46], [-3.8, 9.49, 26.05], [-3.79, 7.55, 27.07], [-1.94, 9.48, 27.26], [-1.97, 7.51, 28.35], [-0.0, 1.9, 6.7], [-0.01, 0.0, 7.87], [-9.5, 5.7, 7.87], [-9.5, 3.8, 9.02], [0.0, 1.9, 11.61], [0.0, 0.0, 12.76], [-9.49, 5.7, 12.76], [-9.49, 3.8, 13.91], [0.0, 1.9, 16.38], [0.0, 0.0, 17.53], [-9.49, 5.7, 17.53], [-9.49, 3.8, 18.68], [0.0, 1.9, 21.15], [0.0, 0.0, 22.3], [-9.49, 5.7, 22.3], [-9.49, 3.8, 23.46], [-0.02, 1.9, 26.18], [-11.36, 3.82, 27.39], [-9.47, 5.73, 27.2], [-9.39, 3.84, 28.41], [-0.0, 5.7, 6.7], [-0.01, 3.8, 7.87], [1.89, 5.7, 7.87], [1.89, 3.8, 9.02], [0.0, 5.7, 11.61], [0.0, 3.8, 12.76], [1.9, 5.7, 12.76], [1.9, 3.8, 13.91], [0.0, 5.7, 16.38], [0.0, 3.8, 17.53], [1.9, 5.7, 17.53], [1.9, 3.8, 18.68], [0.0, 5.7, 21.15], [0.0, 3.8, 22.3], [1.9, 5.7, 22.3], [1.9, 3.8, 23.46], [0.02, 5.66, 26.11], [-0.02, 3.79, 27.31], [1.92, 5.71, 27.27], [-9.44, 7.59, 28.43], [-3.8, 1.9, 6.7], [-0.01, 7.6, 7.87], [-1.9, 1.9, 7.87], [1.89, 7.6, 9.02], [-3.8, 1.9, 11.61], [0.0, 7.59, 12.76], [-1.9, 1.9, 12.76], [1.9, 7.59, 13.91], [-3.8, 1.9, 16.38], [0.0, 7.59, 17.53], [-1.9, 1.9, 17.53], [1.9, 7.59, 18.68], [-3.8, 1.9, 21.15], [0.0, 7.59, 22.3], [-1.9, 1.9, 22.3], [1.9, 7.59, 23.46], [-3.82, 1.85, 26.12], [-0.05, 7.55, 27.26], [-1.95, 1.88, 27.31], [1.86, 7.58, 28.49], [-1.46, 9.32, 50.9], [-1.57, 5.96, 49.02], [-4.74, 8.49, 49.17], [-2.93, 8.92, 47.35], [-4.15, 5.34, 46.72], [-4.24, 1.96, 44.97], [-2.34, 5.76, 44.97], [-0.53, 6.19, 43.23], [-3.05, 8.92, 42.6], [-3.13, 5.56, 40.87], [-5.03, 1.76, 40.87], [-4.48, 8.53, 39.13], [-0.67, 6.19, 38.5], [-2.02, 9.16, 36.77], [-3.92, 5.36, 36.77], [-2.16, 5.8, 34.92], [-4.85, 8.35, 34.07], [0.3, 6.71, 32.77], [-2.93, 8.91, 32.49], [-4.73, 1.86, 31.02], [-6.52, 8.06, 50.9], [-6.63, 4.69, 49.02], [1.58, 3.43, 49.17], [-8.0, 7.66, 47.35], [-9.21, 4.07, 46.72], [-5.5, 8.29, 44.97], [-7.4, 4.49, 44.97], [-5.59, 4.93, 43.23], [-8.11, 7.65, 42.6], [-8.19, 4.29, 40.87], [-6.3, 8.09, 40.87], [-9.54, 7.26, 39.13], [-5.74, 4.92, 38.5], [-7.09, 7.89, 36.77], [-8.99, 4.1, 36.77], [-7.11, 4.48, 35.0], [-9.55, 7.13, 34.31], [-4.68, 5.08, 32.51], [-8.28, 8.15, 32.35], [-7.19, 9.51, 30.48], [-0.19, 2.99, 50.9], [3.49, 7.22, 49.02], [-3.48, 2.16, 49.17], [-1.67, 2.6, 47.35], [0.92, 6.6, 46.72], [0.82, 3.22, 44.97], [2.72, 7.02, 44.97], [-10.65, 3.66, 43.23], [-1.78, 2.59, 42.6], [1.93, 6.82, 40.87], [0.03, 3.03, 40.87], [-3.22, 2.2, 39.13], [-10.8, 3.66, 38.5], [-0.76, 2.83, 36.77], [1.14, 6.63, 36.77], [2.95, 7.1, 35.02], [-3.39, 2.31, 34.41], [-9.7, 3.96, 32.86], [-1.55, 2.44, 32.59], [0.19, 2.45, 30.78]], "relaxed_positions_A": [[-7.6, 5.7, 6.7], [-7.6, 3.8, 7.87], [-5.7, 5.7, 7.87], [-5.7, 3.8, 9.02], [-7.59, 5.7, 11.61], [-7.59, 3.8, 12.76], [-5.7, 5.7, 12.76], [-5.7, 3.8, 13.91], [-7.59, 5.7, 16.38], [-7.59, 3.8, 17.53], [-5.7, 5.7, 17.53], [-5.7, 3.8, 18.68], [-7.59, 5.7, 21.15], [-7.59, 3.8, 22.3], [-5.7, 5.7, 22.3], [-5.7, 3.8, 23.46], [-7.62, 5.73, 25.93], [-7.6, 3.83, 27.06], [-5.7, 5.69, 26.99], [-5.73, 3.86, 28.24], [-7.6, 9.5, 6.7], [-7.6, 7.6, 7.87], [-5.7, 9.5, 7.87], [-5.7, 7.6, 9.02], [-7.59, 9.49, 11.61], [-7.59, 7.59, 12.76], [-5.7, 9.49, 12.76], [-5.7, 7.59, 13.91], [-7.59, 9.49, 16.38], [-7.59, 7.59, 17.53], [-5.7, 9.49, 17.53], [-5.7, 7.59, 18.68], [-7.59, 9.49, 21.15], [-7.59, 7.59, 22.3], [-5.7, 9.49, 22.3], [-5.7, 7.59, 23.46], [-7.57, 9.53, 26.07], [-7.56, 7.6, 27.14], [-5.65, 9.5, 27.21], [-5.64, 7.52, 28.26], [-3.8, 5.7, 6.7], [-3.8, 3.8, 7.87], [-1.9, 5.7, 7.87], [-1.9, 3.8, 9.02], [-3.8, 5.7, 11.61], [-3.8, 3.8, 12.76], [-1.9, 5.7, 12.76], [-1.9, 3.8, 13.91], [-3.8, 5.7, 16.38], [-3.8, 3.8, 17.53], [-1.9, 5.7, 17.53], [-1.9, 3.8, 18.68], [-3.8, 5.7, 21.15], [-3.8, 3.8, 22.3], [-1.9, 5.7, 22.3], [-1.9, 3.8, 23.46], [-3.8, 5.66, 25.88], [-3.85, 3.79, 27.1], [-1.93, 5.64, 27.06], [-1.97, 3.82, 28.31], [-3.8, 9.5, 6.7], [-3.8, 7.6, 7.87], [-5.7, 1.9, 7.87], [-1.9, 7.6, 9.02], [-3.8, 9.49, 11.61], [-3.8, 7.59, 12.76], [-5.7, 1.9, 12.76], [-1.9, 7.59, 13.91], [-3.8, 9.49, 16.38], [-3.8, 7.59, 17.53], [-5.7, 1.9, 17.53], [-1.9, 7.59, 18.68], [-3.8, 9.49, 21.15], [-3.8, 7.59, 22.3], [-5.7, 1.9, 22.3], [-1.9, 7.59, 23.46], [-3.8, 9.49, 25.98], [-3.79, 7.55, 27.03], [-1.94, 9.48, 27.2], [-1.97, 7.52, 28.27], [-0.0, 1.9, 6.7], [-0.01, 0.0, 7.87], [-9.5, 5.7, 7.87], [-9.5, 3.8, 9.02], [0.0, 1.9, 11.61], [0.0, 0.0, 12.76], [-9.49, 5.7, 12.76], [-9.49, 3.8, 13.91], [0.0, 1.9, 16.38], [0.0, 0.0, 17.53], [-9.49, 5.7, 17.53], [-9.49, 3.8, 18.68], [0.0, 1.9, 21.15], [0.0, 0.0, 22.3], [-9.49, 5.7, 22.3], [-9.49, 3.8, 23.46], [-0.03, 1.9, 26.07], [-11.38, 3.82, 27.28], [-9.48, 5.72, 27.14], [-9.43, 3.83, 28.32], [-0.0, 5.7, 6.7], [-0.01, 3.8, 7.87], [1.89, 5.7, 7.87], [1.89, 3.8, 9.02], [0.0, 5.7, 11.61], [0.0, 3.8, 12.76], [1.9, 5.7, 12.76], [1.9, 3.8, 13.91], [0.0, 5.7, 16.38], [0.0, 3.8, 17.53], [1.9, 5.7, 17.53], [1.9, 3.8, 18.68], [0.0, 5.7, 21.15], [0.0, 3.8, 22.3], [1.9, 5.7, 22.3], [1.9, 3.8, 23.46], [0.01, 5.67, 26.01], [-0.02, 3.79, 27.23], [1.91, 5.71, 27.19], [-9.45, 7.59, 28.32], [-3.8, 1.9, 6.7], [-0.01, 7.6, 7.87], [-1.9, 1.9, 7.87], [1.89, 7.6, 9.02], [-3.8, 1.9, 11.61], [0.0, 7.59, 12.76], [-1.9, 1.9, 12.76], [1.9, 7.59, 13.91], [-3.8, 1.9, 16.38], [0.0, 7.59, 17.53], [-1.9, 1.9, 17.53], [1.9, 7.59, 18.68], [-3.8, 1.9, 21.15], [0.0, 7.59, 22.3], [-1.9, 1.9, 22.3], [1.9, 7.59, 23.46], [-3.83, 1.86, 26.03], [-0.05, 7.56, 27.18], [-1.94, 1.89, 27.22], [1.86, 7.59, 28.38], [-1.46, 9.32, 50.82], [-1.58, 5.95, 48.95], [-4.75, 8.49, 49.09], [-2.94, 8.92, 47.28], [-4.16, 5.33, 46.65], [-4.25, 1.95, 44.89], [-2.35, 5.75, 44.89], [-0.54, 6.19, 43.16], [-3.06, 8.91, 42.52], [-3.14, 5.55, 40.79], [-5.04, 1.76, 40.79], [-4.49, 8.52, 39.06], [-0.68, 6.18, 38.42], [-2.03, 9.15, 36.69], [-3.93, 5.36, 36.69], [-2.14, 5.79, 34.92], [-4.8, 8.39, 34.12], [0.3, 6.66, 32.69], [-2.9, 8.92, 32.45], [-4.7, 1.88, 30.99], [-6.53, 8.05, 50.82], [-6.64, 4.68, 48.95], [1.57, 3.42, 49.09], [-8.01, 7.65, 47.28], [-9.22, 4.06, 46.65], [-5.51, 8.28, 44.89], [-7.41, 4.48, 44.89], [-5.6, 4.92, 43.16], [-8.12, 7.64, 42.52], [-8.2, 4.29, 40.79], [-6.31, 8.08, 40.79], [-9.55, 7.26, 39.06], [-5.75, 4.92, 38.42], [-7.1, 7.89, 36.69], [-9.0, 4.09, 36.69], [-7.1, 4.49, 34.99], [-9.56, 7.12, 34.34], [-4.66, 5.08, 32.55], [-8.23, 8.14, 32.34], [-7.14, 9.52, 30.5], [-0.2, 2.99, 50.82], [3.48, 7.22, 48.95], [-3.49, 2.16, 49.09], [-1.68, 2.59, 47.28], [0.91, 6.6, 46.65], [0.81, 3.22, 44.89], [2.71, 7.02, 44.89], [-10.66, 3.66, 43.16], [-1.79, 2.58, 42.52], [1.92, 6.82, 40.79], [0.02, 3.02, 40.79], [-3.22, 2.19, 39.06], [-10.81, 3.65, 38.42], [-0.77, 2.82, 36.69], [1.13, 6.62, 36.69], [2.95, 7.09, 34.99], [-3.4, 2.27, 34.4], [-9.67, 4.0, 32.79], [-1.52, 2.45, 32.54], [0.24, 2.56, 30.76]], "largest_force_eV_per_A": 0.036}, "notes_on_the_results": {"warnings": ["r²SCAN all but closes SnO's gap, so its edges are less sure.", "The joined cell has rearranged, moving an atom of Cl in CsICl₂ by 1.8 Å, and another search could end elsewhere."]}, "run_times": ["structure search with the learned potential PET-MAD and D3 (200 atoms): 387 s on 16 vCPUs (AMD EPYC).", "r²SCAN+rVV10 potentials and edges of a bulk crystal in our DFT code, 2 runs (4 atoms): 6 to 7 s each on 16 vCPUs (Intel Xeon).", "HSE06 band edges of a bulk crystal in our DFT code, 2 runs (4 atoms): 6 to 8 s each on 16 vCPUs (AMD EPYC).", "r²SCAN+rVV10 relaxation of a slab in our DFT code, 3 runs (60 to 200 atoms): 157 to 847 s each on 16 vCPUs (Intel Xeon).", "r²SCAN+rVV10 single point of a slab in our DFT code, 3 runs (60 to 200 atoms): 59 to 701 s each on 16 vCPUs (Intel Xeon)."]}